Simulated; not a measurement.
{"formula": "CsZnCmS3", "space_group": "Cmcm", "property": "magnetic ground state among collinear orders", "method": {"name": "r²SCAN+rVV10", "program": "dft", "known_error": "On compounds of Ce, Yb and the actinides in our tests, it told rightly whether a magnet has a net moment or is an antiferromagnet in 29 of 41, and gave moments to 30 of 43 that have no magnetic order."}, "notes": ["The moments are spins alone, and a site's is that within a sphere whose radius is about 0.4 of its atom's shortest bond.", "The values with spin–orbit coupling rest on a further run, with no atom moved and the spins started along c. All the others leave it out.", "Nearly all the compounds of Cm from which the hull is built are copies of like elements' compounds, so a missing competing phase is likelier than usual.", "The gap in r²SCAN+rVV10 is typically 20 to 30% too narrow, by our tests.", "With spin–orbit coupling a gap in r²SCAN+rVV10 is usually too narrow, so it needn't be nearer the real one than the gap without."], "caution": "Some of these results are doubtful; see the notes after them.", "structure": {"cell": {"a": 4.051, "b": 15.24, "c": 10.72}, "sites": [["Cs", "4c", 0, 0.2615, 0.25], ["Zn", "4c", 0, 0.5415, 0.25], ["Cm", "4a", 0, 0, 0], ["S", "4c", 0, 0.95, 0.25], ["S", "8f", 0, 0.3822, 0.5647]], "relaxed_in": "r²SCAN+rVV10", "starting_structure": "a guess, made by putting other elements into another crystal's structure, with its cell estimated from like compounds, by learned potentials and a fit to DFT's volumes"}, "values": {"magnetic_order": "antiferromagnetic", "kind_of_order_is_decided_in_this_method": true, "net_moment_μB_per_formula_unit": 0.0, "site_moments_μB": {"Cm": [6.66, -6.66]}, "with_spin_orbit": {"sizes_of_spin_moments_μB": {"Cm": 6.49}}, "without_it_on_the_same_k_points": {"sizes_of_spin_moments_μB": {"Cm": 6.66}}, "list_of_orders": [{"order": "the ground state's order (spins opposed in all of the Cm–Cm pairs at 4.05 Å, all at 5.36 Å and half at 7.88 Å)", "energy_meV_per_magnetic_atom": -11.5}, {"order": "spins opposed in all of the Cm–Cm pairs at 4.05 Å, half at 5.36 Å and half at 7.88 Å", "energy_meV_per_magnetic_atom": -10.0}, {"order": "spins opposed in all of the Cm–Cm pairs at 4.05 Å, none at 5.36 Å and half at 7.88 Å", "energy_meV_per_magnetic_atom": -7.7}, {"order": "spins opposed in none of the Cm–Cm pairs at 4.05 Å, all at 5.36 Å and all at 7.88 Å", "energy_meV_per_magnetic_atom": -3.3}, {"order": "parallel spins", "energy_meV_per_magnetic_atom": 0}]}, "ground_state": {"method": "r²SCAN+rVV10", "program": "dft", "energy_above_hull_meV_per_atom": 0}, "notes_on_the_results": {"notes": ["By their coarse meshes of k-points, the list's energies can be several meV off.", "Spins are opposed in all of the Cm–Cm pairs at 4.05 Å and in all at 5.36 Å. The spins form alternating (112) layers, 3.2 Å apart. The pairs that S bridges at over 140° are Cm–S–Cm at 5.36 Å (148°), all opposed.", "This is the lowest state found from nine collinear starts. The list's distances and energies, per Cm, are from rougher runs with fewer k-points, on the structure relaxed from parallel spins. With the full k-points, and relaxed only where that promised a gain, this state lies 10.4 meV per Cm below parallel spins. Relaxing this order promised next to no gain, so its structure is the one to which the parallel start relaxed. The list leaves out further states, from −3.2 up."]}}